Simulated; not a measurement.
{"formula": "Mg2Pd2In", "space_group": "R-3m", "property": "Bader charges", "method": {"name": "r²SCAN, with Bader's analysis of the density", "program": "our DFT code", "known_error": "In our tests on over 100 crystals, our DFT code's and VASP's mean charges of an element differed by 0.01 e in the median, and by about 0.3 e at most, in perchlorates, where our DFT code's match a calculation with all the electrons."}, "notes": ["A Bader charge is not an oxidation state: in a salt it's usually smaller, and in an alloy it also counts how the atoms share the space.", "Our own script averages the atoms' charges, and gives any maximum of the density on a bond between two like atoms of a non-metal or metalloid to those atoms.", "Electrons between the atoms, as in an electride, count as an atom's unless the density has a maximum there."], "structure": {"cell": {"a": 4.529, "c": 14.614}, "sites": [["Mg", "6c", 0, 0, 0.2142], ["Pd", "6c", 0, 0, 0.4031], ["In", "3a", 0, 0, 0]], "relaxed_in": "r²SCAN", "starting_structure": "a guess, made by putting other elements into a known structure and scaling its cell"}, "values": {"mean_charges_e": {"Mg": 1.55, "Pd": -1.51, "In": -0.07}, "mean_basin_volumes_Å3": {"Mg": 6.2, "Pd": 26.2, "In": 21.8}}, "ground_state": {"method": "r²SCAN", "program": "our DFT code", "energy_above_hull_meV_per_atom": 28, "magnetic_order": "none"}, "notes_on_the_results": {"notes": ["The remaining notes are on the crystal's structure and ground state.", "The crystal's relaxation began in space group C2/c with 10 atoms in the primitive cell, and ended within 0.03 Å of the higher symmetry of space group R-3m."]}, "run_times": {"this_property": ["Our DFT code, r²SCAN single point with Bader charges (5 atoms, 11×11×11 k-mesh): 19 s on 4 vCPUs (Intel Xeon)."]}}